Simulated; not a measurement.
{"formula": "La3AgAl3Si2", "space_group": "P-62m", "property": "plasma frequency and Fermi velocity", "method": {"name": "r²SCAN", "program": "The DFT code and BoltzTraP2 26.3.1", "known_error": "In our tests on 28 metals, its plasma frequencies missed the measured ones by 13% in the median and were mostly too high, most of all in the magnets Fe and FeSn, at 1.7 and 2.6 times the measured."}, "notes": ["BoltzTraP2 interpolated the bands from 96 irreducible k-points. The sums over the Fermi surface are at 300 K, without spin–orbit coupling. The plasma frequency is Drude's, unscreened. All electrons are taken to have one mean free path λ, which isn't calculated. Correlations that make electrons heavier are left out."], "structure": {"cell": {"a": 7.274, "c": 4.49}, "sites": [["La", "3f", 0.4169, 0, 0], ["Ag", "1a", 0, 0, 0], ["Al", "3g", 0.7666, 0, 0.5], ["Si", "2d", "1/3", "2/3", 0.5]], "relaxed_in": "r²SCAN", "starting_structure": "a guess, made by putting other elements into a known structure and scaling its cell"}, "values": {"plasma_frequency_eV": 2.69, "rms_fermi_velocity_1e5_m_per_s": 3.71, "resistivity_times_mean_free_path_1e-16_ohm_m2": 26.8, "lowest_plasma_frequency_eV": 2.03, "highest_plasma_frequency_eV": 2.97, "resistivity_times_mean_free_path_along_best_axis_1e-16_ohm_m2": 23.1, "resistivity_times_mean_free_path_along_worst_axis_1e-16_ohm_m2": 40.0}, "ground_state": {"method": "r²SCAN", "program": "dft", "energy_above_hull_meV_per_atom": 82, "magnetic_order": "none"}, "notes_on_the_results": {"notes": ["The plasma frequency is 2.97 eV in the ab plane and 2.03 along c, with a root mean square of 2.69. On their own k-mesh, these sums have 0.46 states per eV and atom at the Fermi level.", "The resistivity times λ is 23.1 × 10⁻¹⁶ Ω m² in the ab plane and 40.0 along c, with a harmonic mean of 26.8."]}, "run_times": {"this_property": ["r²SCAN single point with band energies, 2 runs (9 atoms, 324 k-points): 23 s (bands at 48 k-points) and 27 s (bands at 96 k-points) on 4 vCPUs (AMD EPYC).", "r²SCAN single point with band energies (9 atoms, 324 k-points, bands at 320 k-points): 17 s on 16 vCPUs (AMD EPYC).", "BoltzTraP2, band interpolation and Boltzmann transport, 2 runs (9 atoms, 4 bands): 3 s (48 irreducible k-points) and 4 s (96 irreducible k-points) on 4 vCPUs (AMD EPYC).", "Together these used 8.3 vCPU-minutes."]}}